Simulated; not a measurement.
{"property": "ideal compressive strength", "host": "GeTe", "host_structure": "polar rhombohedral", "load": "compression along [1 0 -1 0]", "series": ["Ideal strengths of polar rhombohedral GeTe", "The ideal strength of polar rhombohedral crystals in compression along [1 0 -1 0]"], "definition": "The crystal is shortened along [1 0 -1 0], which is z, with its atoms and the other five stresses relaxed. The stress and strain along z count as positive in compression. The x axis is along [-1 2 -1 0]. The ideal strength is the first peak of the true stress against the engineering strain, along a path that keeps the cell's periodicity and the symmetry that the load leaves. It is an upper bound for a crystal with no defects, and real ones usually fail far below it.", "method": "r²SCAN, PBEsol and RPBE each relaxed the crystal and followed its own path, in VASP 6.6.1 (a patched build), in a cell of 2 atoms with 5,832 k-points and Gaussian smearing of 0.1 eV. All values are from plane waves to 600 eV and the PAW datasets Ge_d_GW and Te (but Te_GW in HSE06). Stresses were corrected for the basis's Pulay stress. An optimiser of ours relaxed whatever the load's symmetry leaves free, until what was left should change the stress by about 1% or 0.02 GPa, though a point, even the peak, can be some 6% high where the crystal is about to give way. The highest point was then nudged, within that symmetry, and relaxed again more tightly. A fall of under 2% or 0.03 GPa isn't counted as a peak. The peak is the highest calculated point, so its strain can be off by half a step, and its stress can be about 2% low. HSE06 is a single point at r²SCAN's peak, on 125 k-points. Its stress is the slope of its energy along that path, with r²SCAN's change to the finer mesh added, so it only estimates its own peak. The runs had no spin, and at the highest stress a start from parallel moments found no lower state. r²SCAN's path was tested near its highest stress, and further back if it was unstable there. The test took the phonons by finite displacements (Phonopy), at the 16 wavevectors of a supercell of 32 atoms with 36 k-points, and long waves in every direction from the elastic constants under that stress. It misses instabilities at other wavevectors, and any that has healed by that strain. Wavevectors are in the conventional cell's reciprocal vectors. Gaps are those on the k-mesh. There is no spin–orbit coupling, zero-point motion or temperature.", "known_errors": "Values of this sort haven't been checked against measurements. In a sample of cases, a finer k-mesh with less smearing moved most peaks by under 1%, but several metals' by up to 7%. Where a curve pauses, the mesh can also decide whether that pause counts as the first peak, and so change the value severalfold. Single points in a second code, our DFT code, on the same structures gave most peak stresses within 2%, and all over 1 GPa within 6%. Where PBEsol's peak was estimated in the same way as HSE06's, as a test, it missed that functional's own by 1% at the median, but by over 10% in a few cases.", "doubts": ["Some of these results are doubtful; see the notes after them."], "peak_stress_GPa": {"r2SCAN": 8.82, "PBEsol": 8.05, "RPBE": 3.69, "HSE06": 8.32}, "agreement": "The methods span 5.13 GPa, or 71% of their mean size.", "strain_at_the_peak_percent": {"r2SCAN": 21.7, "PBEsol": 22.0, "RPBE": 8.0}, "how_the_path_ends": {"r2SCAN, PBEsol and RPBE": "The stress passes through a smooth peak."}, "earlier_instability": "In r²SCAN the path becomes unstable at about 8.5% strain and 4.7 GPa, which is 53% of its highest stress, by a soft phonon at q = (0.5, 0, -1). Beyond that the crystal would leave this path. It may fail there, or turn into a less symmetric form that carries more, which wasn't followed.", "peak_stress_over_modulus_under_this_load_r2SCAN": 0.136, "unstrained_crystal": {"space_group": "R3m (160)", "conventional_cell_to_which_the_indices_refer": {"r2SCAN": {"a_ang": 4.19, "c_ang": 11.051, "gamma": 120.0}, "PBEsol": {"a_ang": 4.164, "c_ang": 10.444, "gamma": 120.0}, "RPBE": {"a_ang": 4.261, "c_ang": 11.35, "gamma": 120.0}}, "modulus_under_this_load_from_the_elastic_constants_r2SCAN_GPa": 65, "the_same_from_a_parabola_through_the_path's_first_three_points_r2SCAN_GPa": 75, "structure_r2SCAN": {"cell_ang": [[0.0, 3.684, 2.419], [2.095, 3.684, -1.209], [-2.095, 3.684, -1.209]], "atoms_ang": ["Ge 0.000 2.564 0.000", "Te 0.000 8.487 0.000"]}}, "path_r2SCAN": {"columns": ["strain_percent", "stress_GPa", "energy_meV_per_atom", "volume_change_percent", "strain_along_x_percent", "strain_along_y_percent", "the_Ge–Te_bond_that_stretches_most_ang", "gap_eV"], "rows": ["0.0 | -0.01 | 0.0 | 0.0 | 0.0 | 0.0 | 3.297 | 0.59", "0.8 | 0.57 | 0.4 | -0.4 | 0.2 | 0.2 | 3.297 | 0.5", "2.0 | 1.35 | 2.3 | -0.7 | 0.5 | 0.8 | 3.313 | 0.37", "4.0 | 2.68 | 9.5 | -0.9 | 1.1 | 2.1 | 3.334 | 0.13", "6.0 | 3.88 | 21.5 | -0.8 | 1.7 | 3.7 | 3.363 | 0.0", "8.0 | 4.59 | 37.4 | 0.0 | 2.3 | 6.3 | 3.423 | 0.0", "10.0 | 5.05 | 56.1 | 1.7 | 2.7 | 10.1 | 3.53 | 0.0", "12.0 | 5.31 | 76.6 | 4.1 | 2.5 | 15.5 | 3.702 | 0.0", "14.0 | 6.04 | 100.3 | 5.1 | 3.0 | 18.6 | 3.831 | 0.0", "16.0 | 6.95 | 128.5 | 5.3 | 3.9 | 20.6 | 3.944 | 0.0", "18.0 | 7.86 | 161.5 | 4.9 | 5.5 | 21.3 | 4.02 | 0.0", "19.0 | 8.23 | 179.5 | 4.1 | 6.9 | 20.2 | 3.946 | 0.0", "20.0 | 8.47 | 198.6 | 3.9 | 8.2 | 20.1 | 3.954 | 0.0", "21.0 | 8.75 | 218.6 | 3.4 | 9.6 | 19.4 | 3.917 | 0.0", "21.7 | 8.82 | 232.2 | 3.2 | 10.6 | 19.2 | 3.903 | 0.0", "22.0 | 8.81 | 238.9 | 2.8 | 11.2 | 18.5 | 3.87 | 0.0", "22.5 | 8.63 | 248.8 | 2.4 | 12.3 | 17.7 | 3.821 | 0.0", "23.0 | 8.3 | 258.5 | 2.1 | 13.5 | 16.9 | 3.782 | 0.0", "24.0 | 6.63 | 276.2 | 0.8 | 17.6 | 12.8 | 3.564 | 0.0"]}, "tests_of_stability_r2SCAN": {"columns": ["strain_percent", "lowest_phonon", "stiffness_of_the_softest_long_wave_GPa"], "rows": ["6.0 | 0.99 THz at q = (0.5, 0, -1) | 5.4", "8.0 | 0.53 THz at q = (0.5, 0, -1) | 2.1", "10.0 | 0.96i THz at q = (0.5, 0, -1) | -0.4", "16.0 | 1.34i THz at q = (0.5, 0, -1) | -3.0", "21.0 | 1.59i THz at q = (0.5, 0, -1) | -4.7"]}, "path_PBEsol_strain_percent_and_stress_GPa": "0.0 0.0; 0.8 0.65; 2.0 1.61; 4.0 3.17; 6.0 4.52; 8.0 5.43; 10.0 5.99; 12.0 6.33; 13.0 6.4; 14.0 6.47; 16.0 6.73; 18.0 7.12; 20.0 7.77; 21.5 7.95; 22.0 8.05; 23.0 7.74; 24.0 4.6", "path_RPBE_strain_percent_and_stress_GPa": "0.0 0.0; 0.8 0.47; 2.0 1.14; 4.0 2.24; 6.0 3.15; 8.0 3.69; 8.5 3.6", "at_the_highest_stress_r2SCAN": {"space_group": "Cm (8)", "stresses_xx_yy_zz_yz_xz_xy_GPa_tension_positive": [0.0, 0.01, -8.82, 0.0, 0.0, 0.0], "bonds_in_the_cell_with_their_lengths_unstrained_and_here_ang": ["1 Ge–Te: 3.30 to 3.90", "2 Ge–Te: 3.30 to 3.76", "2 Ge–Te: 2.82 to 2.80", "1 Ge–Te: 2.82 to 2.64"], "structure": {"cell_ang": [[0.0, 4.39, 0.922], [2.316, 4.39, -1.92], [-2.316, 4.39, -1.92]], "atoms_ang": ["Ge 0.000 2.914 -0.644", "Te 0.000 10.256 -2.274"]}}, "gaps_there_on_HSE06's_mesh_eV": {"HSE06": 0.0, "r2SCAN": 0.0}, "notes_on_the_results": {"doubts": ["HSE06's estimate is rough, since on its coarser k-mesh the same estimate of r²SCAN's own stress is 14% off.", "The functionals peak at very different strains, so they may not fail in the same way."]}, "run_times": ["r²SCAN relaxation of the crystal, in VASP (2 atoms): 570 s on 16 vCPUs (AMD EPYC).", "r²SCAN relaxations along the path, in VASP, 10 runs (2 atoms): 1,241 to 2,046 s each on 16 vCPUs (AMD EPYC, Intel Xeon).", "r²SCAN single point at the peak, and a trial of moments, in VASP (2 atoms): 1,165 s on 16 vCPUs (Intel Xeon).", "HSE06 single point at the peak, in VASP (2 atoms): 523 s on 32 vCPUs (AMD EPYC).", "r²SCAN single point at the peak, in VASP (2 atoms): 21 s on 16 vCPUs (AMD EPYC).", "r²SCAN phonons and stiffness of the unstrained crystal, in VASP (32 atoms): 3,924 s on 32 vCPUs (AMD EPYC).", "r²SCAN phonons and stiffness of the strained crystal, in VASP, 5 runs (32 atoms): 4,152 to 5,987 s each on 32 vCPUs (AMD EPYC, Intel Xeon).", "PBEsol relaxation of the crystal, in VASP (2 atoms): 159 s on 16 vCPUs (AMD EPYC).", "PBEsol relaxations along the path, in VASP, 3 runs (2 atoms): 465 to 1,313 s each on 16 vCPUs (AMD EPYC).", "RPBE relaxation of the crystal, in VASP (2 atoms): 196 s on 16 vCPUs (AMD EPYC).", "RPBE relaxations along the path, in VASP, 4 runs (2 atoms): 351 to 2,314 s each on 16 vCPUs (AMD EPYC)."]}